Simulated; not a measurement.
{"formula": "SrAs4", "space_group": "P4_12_12", "property": "band gap", "method": {"name": "HSE06, without phonons or spin–orbit coupling, but for the values that name the coupling", "program": "dft", "known_error": "In our tests on 150 semiconductors to which it gave 1 to 4 eV, HSE06 missed the measured gap by 0.3 eV on average, and was up to about 1 eV too narrow in ionic ones."}, "notes": ["HSE06's band edges were sought on its k-mesh, at points where the ground state's bands lie at or near their edges, and where its own levels pointed to a narrower gap. So a place that symmetry doesn't fix is usually taken from those bands, and is only rough.", "Coordinates of k are in the reciprocal axes of the conventional cell."], "structure": {"cell": {"a": 5.865, "c": 17.14}, "sites": [["Sr", "4a", 0.2235, 0.2235, 0], ["As", "8b", 0.0233, 0.0776, 0.6203], ["As", "8b", 0.0984, 0.6811, 0.8013]], "relaxed_in": "r²SCAN+rVV10", "starting_structure": "a guess, made by putting other elements into another crystal's structure, and relaxing or resizing it with learned potentials"}, "values": {"band_gap_eV": 1.56, "gap_type": "indirect", "valence_top_at": "near k = (0.28, 0.28, 0.08)", "conduction_bottom_at": "near k = (0.12, 0.1, 0)", "least_direct_gap_eV": 1.66, "least_direct_gap_at": "near k = (0.12, 0.1, 0)", "band_gap_with_spin_orbit_eV": 1.52}, "ground_state": {"method": "r²SCAN+rVV10", "program": "dft", "energy_above_hull_meV_per_atom": 112, "band_gap_eV": 1.09, "magnetic_order": "none"}, "notes_on_the_results": {"notes": ["At their nearest, the two edges' k-points lie 0.26 Å⁻¹ apart.", "The gap with spin–orbit coupling is HSE06's, less the 0.04 eV that the coupling takes from the gap in r²SCAN on this structure."]}, "run_times": {"this_property": ["HSE06 single point with band energies (20 atoms, 36 k-points, bands at 7 k-points): 64 s on 32 vCPUs (AMD EPYC).", "r²SCAN single point, 2 runs (20 atoms): 16 s (16 k-points) and 42 s (100 k-points) on 4 vCPUs (AMD EPYC).", "r²SCAN single point with band energies, 4 runs (20 atoms, 16 k-points): from 16 s (bands at 30 k-points) to 29 s (bands at 42 k-points) on 16 vCPUs (AMD EPYC), summing to 88 s.", "r²SCAN single point with band energies (20 atoms, 16 k-points, bands at 6 k-points): 26 s on 4 vCPUs (AMD EPYC).", "r²SCAN+SOC single point with band energies (20 atoms, 16 k-points, with a search for the band edges over many further k-points): 2.6 min on 16 vCPUs (AMD EPYC).", "Together these used 1.7 vCPU-hours.", "Of these, the runs added for a study of the band edges with spin–orbit coupling (methods run: r²SCAN, r²SCAN+SOC) used 70 vCPU-minutes.", "A calculation may also rest on runs that weren't added for it."]}}